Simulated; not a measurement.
{"formula": "Ba2PtF6", "space_group": "Cmce", "property": "infrared spectrum", "method": {"name": "r²SCAN, from the harmonic vibrations at Γ and the Born charges", "program": "dft", "known_error": "In our tests of r²SCAN on 200 measured infrared and Raman lines of 41 crystals, half of the frequencies were within 1.6% and nine in ten within 7%, soft ones worst, but no intensity was compared with a measurement."}, "notes": ["By symmetry, the optical modes are 5Ag + 7B1g + 6B2g + 6B3g, seen in Raman spectra alone; 8B1u + 7B2u + 6B3u, seen in infrared spectra alone; and 6Au, seen in neither.", "Only a few kinds of bond are examined in naming a mode's motion, so it may also stretch others.", "The lines are at their harmonic, transverse frequencies. Stability away from Γ wasn't calculated. Intensities are areas, averaged over directions and for a mole of the formula as it's written. A relative one has the largest as 100, and is null where symmetry forbids the line. Brackets give the direction of the field that is absorbed. Only the main shares of the kinetic energy are given.", "The values leave out spin–orbit coupling.", "The remaining notes are on the crystal's structure and ground state.", "In our tests on compounds of Rh, Ir, Pd, Pt or Au with oxygen or a halogen, the gap in r²SCAN was typically 30 to 50% narrower than HSE06's, which may itself be too wide.", "With spin–orbit coupling a gap in r²SCAN is usually too narrow, so it needn't be nearer the real one than the gap without."], "caution": "Some of these results are doubtful; see the notes after them.", "structure": {"cell": {"a": 16.943, "b": 6.256, "c": 6.25}, "sites": [["Ba", "8d", 0.3393, 0, 0], ["Pt", "4a", 0, 0, 0], ["F", "8e", 0.25, 0.2428, 0.25], ["F", "16g", 0.0852, 0.1538, 0.8458]], "relaxed_in": "r²SCAN", "starting_structure": "a guess, made by putting other elements into another crystal's structure, and relaxing or resizing it with learned potentials"}, "values": {"infrared_active_lines": 21, "strongest_line_cm-1": 266, "its_intensity_km_per_mol": 316, "total_intensity_km_per_mol": 1842, "highest_polar_longitudinal_frequency_cm-1": 564, "lines": [{"frequency_cm-1": 51, "symmetry": "B1u (∥ c)", "relative_intensity": 3, "raman_active": false, "kinetic_energy": "Pt 56%, F 25%, Ba 20%", "motion": "shifts PtF₄ groups"}, {"frequency_cm-1": 54, "symmetry": "B2u (∥ b)", "relative_intensity": 4, "raman_active": false, "kinetic_energy": "Pt 57%, F 26%, Ba 17%", "motion": "shifts PtF₄ groups"}, {"frequency_cm-1": 57, "symmetry": "B1g", "relative_intensity": null, "raman_active": true, "kinetic_energy": "F 95%", "motion": "turns PtF₄ groups"}, {"frequency_cm-1": 61, "symmetry": "B2g", "relative_intensity": null, "raman_active": true, "kinetic_energy": "F 99%", "motion": "turns PtF₄ groups"}, {"frequency_cm-1": 69, "symmetry": "B1g", "relative_intensity": null, "raman_active": true, "kinetic_energy": "Ba 80%, F 20%"}, {"frequency_cm-1": 73, "symmetry": "B2g", "relative_intensity": null, "raman_active": true, "kinetic_energy": "Ba 84%, F 16%"}, {"frequency_cm-1": 73, "symmetry": "B3g", "relative_intensity": null, "raman_active": true, "kinetic_energy": "Ba 91%"}, {"frequency_cm-1": 75, "symmetry": "Au", "relative_intensity": null, "raman_active": false, "kinetic_energy": "Ba 65%, Pt 23%"}, {"frequency_cm-1": 82, "symmetry": "Au", "relative_intensity": null, "raman_active": false, "kinetic_energy": "Pt 51%, Ba 32%, F 17%", "motion": "shifts PtF₄ groups"}, {"frequency_cm-1": 91, "symmetry": "B1u (∥ c)", "relative_intensity": 6, "raman_active": false, "kinetic_energy": "Pt 60%, Ba 31%", "motion": "shifts PtF₄ groups"}, {"frequency_cm-1": 92, "symmetry": "B2u (∥ b)", "relative_intensity": 5, "raman_active": false, "kinetic_energy": "Pt 68%, Ba 23%", "motion": "shifts PtF₄ groups"}, {"frequency_cm-1": 100, "symmetry": "B3u (∥ a)", "relative_intensity": 26, "raman_active": false, "kinetic_energy": "Ba 48%, Pt 38%"}, {"frequency_cm-1": 110, "symmetry": "B1g", "relative_intensity": null, "raman_active": true, "kinetic_energy": "Ba 96%"}, {"frequency_cm-1": 112, "symmetry": "B1u (∥ c)", "relative_intensity": 0, "raman_active": false, "kinetic_energy": "Ba 83%"}, {"frequency_cm-1": 130, "symmetry": "Ag", "relative_intensity": null, "raman_active": true, "kinetic_energy": "Ba 86%"}, {"frequency_cm-1": 141, "symmetry": "B2g", "relative_intensity": null, "raman_active": true, "kinetic_energy": "Ba 97%"}, {"frequency_cm-1": 141, "symmetry": "B2u (∥ b)", "relative_intensity": 1, "raman_active": false, "kinetic_energy": "Ba 92%"}, {"frequency_cm-1": 163, "symmetry": "Ag", "relative_intensity": null, "raman_active": true, "kinetic_energy": "F 100%"}, {"frequency_cm-1": 163, "symmetry": "B3u (∥ a)", "relative_intensity": 3, "raman_active": false, "kinetic_energy": "F 100%"}, {"frequency_cm-1": 172, "symmetry": "B1u (∥ c)", "relative_intensity": 57, "raman_active": false, "kinetic_energy": "F 89%"}, {"frequency_cm-1": 174, "symmetry": "Ag", "relative_intensity": null, "raman_active": true, "kinetic_energy": "F 100%", "motion": "turns PtF₄ groups"}, {"frequency_cm-1": 175, "symmetry": "B3g", "relative_intensity": null, "raman_active": true, "kinetic_energy": "F 98%", "motion": "bends PtF₄ groups"}, {"frequency_cm-1": 186, "symmetry": "B2u (∥ b)", "relative_intensity": 79, "raman_active": false, "kinetic_energy": "F 82%, Ba 17%"}, {"frequency_cm-1": 186, "symmetry": "Ag", "relative_intensity": null, "raman_active": true, "kinetic_energy": "F 87%", "motion": "bends PtF₄ groups"}, {"frequency_cm-1": 190, "symmetry": "B1g", "relative_intensity": null, "raman_active": true, "kinetic_energy": "F 85%, Ba 15%", "motion": "turns PtF₄ groups"}, {"frequency_cm-1": 191, "symmetry": "B3g", "relative_intensity": null, "raman_active": true, "kinetic_energy": "F 94%", "motion": "turns PtF₄ groups"}, {"frequency_cm-1": 191, "symmetry": "B2g", "relative_intensity": null, "raman_active": true, "kinetic_energy": "F 83%, Ba 17%", "motion": "turns PtF₄ groups"}, {"frequency_cm-1": 201, "symmetry": "B1g", "relative_intensity": null, "raman_active": true, "kinetic_energy": "F 98%"}, {"frequency_cm-1": 202, "symmetry": "B1u (∥ c)", "relative_intensity": 8, "raman_active": false, "kinetic_energy": "F 89%", "motion": "bends PtF₄ groups"}, {"frequency_cm-1": 208, "symmetry": "B3g", "relative_intensity": null, "raman_active": true, "kinetic_energy": "F 99%"}, {"frequency_cm-1": 210, "symmetry": "B2u (∥ b)", "relative_intensity": 4, "raman_active": false, "kinetic_energy": "F 87%", "motion": "bends PtF₄ groups"}, {"frequency_cm-1": 228, "symmetry": "B1u (∥ c)", "relative_intensity": 19, "raman_active": false, "kinetic_energy": "F 93%"}, {"frequency_cm-1": 233, "symmetry": "Au", "relative_intensity": null, "raman_active": false, "kinetic_energy": "F 91%", "motion": "bends PtF₄ groups"}, {"frequency_cm-1": 233, "symmetry": "B3u (∥ a)", "relative_intensity": 13, "raman_active": false, "kinetic_energy": "F 88%", "motion": "bends PtF₄ groups"}, {"frequency_cm-1": 235, "symmetry": "B2g", "relative_intensity": null, "raman_active": true, "kinetic_energy": "F 99%"}, {"frequency_cm-1": 244, "symmetry": "B1g", "relative_intensity": null, "raman_active": true, "kinetic_energy": "F 99%"}, {"frequency_cm-1": 248, "symmetry": "Au", "relative_intensity": null, "raman_active": false, "kinetic_energy": "F 97%", "motion": "bends PtF₄ groups"}, {"frequency_cm-1": 251, "symmetry": "B3u (∥ a)", "relative_intensity": 0, "raman_active": false, "kinetic_energy": "F 100%", "motion": "bends PtF₄ groups"}, {"frequency_cm-1": 265, "symmetry": "B1u (∥ c)", "relative_intensity": 25, "raman_active": false, "kinetic_energy": "F 88%", "motion": "bends PtF₄ groups"}, {"frequency_cm-1": 265, "symmetry": "B2u (∥ b)", "relative_intensity": 24, "raman_active": false, "kinetic_energy": "F 88%", "motion": "bends PtF₄ groups"}, {"frequency_cm-1": 266, "symmetry": "B3u (∥ a)", "relative_intensity": 100, "raman_active": false, "kinetic_energy": "F 94%"}, {"frequency_cm-1": 291, "symmetry": "B3g", "relative_intensity": null, "raman_active": true, "kinetic_energy": "F 100%"}, {"frequency_cm-1": 302, "symmetry": "Au", "relative_intensity": null, "raman_active": false, "kinetic_energy": "F 100%"}, {"frequency_cm-1": 496, "symmetry": "B1u (∥ c)", "relative_intensity": 60, "raman_active": false, "kinetic_energy": "F 84%, Pt 16%", "motion": "stretches Pt–F antisymmetrically"}, {"frequency_cm-1": 496, "symmetry": "B2u (∥ b)", "relative_intensity": 60, "raman_active": false, "kinetic_energy": "F 84%, Pt 16%", "motion": "stretches Pt–F antisymmetrically"}, {"frequency_cm-1": 497, "symmetry": "Au", "relative_intensity": null, "raman_active": false, "kinetic_energy": "F 83%, Pt 17%", "motion": "stretches Pt–F antisymmetrically"}, {"frequency_cm-1": 513, "symmetry": "B2g", "relative_intensity": null, "raman_active": true, "kinetic_energy": "F 100%", "motion": "stretches Pt–F antisymmetrically"}, {"frequency_cm-1": 513, "symmetry": "B1g", "relative_intensity": null, "raman_active": true, "kinetic_energy": "F 100%", "motion": "stretches Pt–F antisymmetrically"}, {"frequency_cm-1": 527, "symmetry": "B3u (∥ a)", "relative_intensity": 85, "raman_active": false, "kinetic_energy": "F 84%, Pt 15%", "motion": "stretches Pt–F antisymmetrically"}, {"frequency_cm-1": 545, "symmetry": "B3g", "relative_intensity": null, "raman_active": true, "kinetic_energy": "F 100%", "motion": "stretches Pt–F symmetrically"}, {"frequency_cm-1": 549, "symmetry": "Ag", "relative_intensity": null, "raman_active": true, "kinetic_energy": "F 100%", "motion": "stretches Pt–F symmetrically"}]}, "ground_state": {"method": "r²SCAN", "program": "dft", "energy_above_hull_meV_per_atom": 72, "magnetic_order": "none"}, "notes_on_the_results": {"notes": ["The second strongest line, at 527 cm⁻¹, is 85% as strong as the strongest, so a small error could make them change places.", "The Born charges, as means over directions and each element's atoms, are 2.72 for Ba, 1.52 for Pt and −1.16 for F. A line's dipole needn't follow from the mean Born charges, since their principal values run from −0.08 to 2.34 for Pt and from −1.88 to −0.54 for F."]}, "run_times": {"this_property": ["r²SCAN DFPT Γ-point phonons, permittivity and Born charges with their ground state (18 atoms, 36 k-points, further k-points of its own for the field's response): 47 s on 16 vCPUs (Intel Xeon)."]}}